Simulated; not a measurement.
{"series": "Reactions with AlCl3 in the gas: exchange of ligands, by its Al–Cl, at a precursor's CH3", "what_changes": "the precursor, which may be a fragment of one or the product of its earlier exchanges, and may never have been made", "about": "These values are gathered from the members' own records, and the series may have further members that aren't given here. A pair of members is compared in the methods that have both. The methods disagree on it if two put it in opposite orders, each by more than any stated margin, and it's otherwise too close to tell if one is within that margin. Signs are counted likewise. A percentage is null where the mean size is within the margin. Agreement between methods doesn't show that they're right.", "quantities": [{"quantity": "the reaction's enthalpy at 298 K, in kJ/mol", "methods_and_checks": ["Single points in def2-TZVPD in PySCF, on ωB97X-D3(BJ) structures (or in a few cases ωB97X-V's) that the learned potential OrbMol-v2 proposed, with harmonic thermal terms. Each is one reaction of free molecules in the gas, which was listed by rule, and the pair may react faster in another way. Against measurements on small molecules, ωB97M-V missed three of our five marks. Its reaction enthalpies are off by 7 kJ/mol on average (8%) in 27 cases with no transition metal, which passed, and by 20 (24%) in 14 with one, which missed. Its 16 rates of abstraction are off threefold on average, which passed. Its 12 other rates are off twentyfold, and their changes between like cases by 106%, which missed. The worst are its only two of transition metals: Ti(NMe2)4 with NH3 is ten million times too slow, for no known reason, and Fe(CO)4 with H2, which changes spin, 20,000 times too fast. Its 20 activation energies are off by 7 kJ/mol (42%), which missed. In that order CCSD(T), which lacks that Ti case, is off by 6%, 16%, elevenfold, eightfold and 21%. Four more cases have no calculated rate. Nearly all the rates are of silanes and germanes, and none is of Mo, W, Ru, Rh or Ir, nor of an exchange between centres, a silylation, an addition to an oxo or a transfer of O."], "members": [{"member": "Al(CH3)2Cl + AlCl3 → Al(CH3)Cl2 + Al(CH3)Cl2", "ωB97M-V": -18.6, "PW6B95-D3(BJ)": -18.8, "PBE0-D3(BJ)": -18.9, "r²SCAN-D4": -18.2}, {"member": "Al(CH3CH(CH3)O)(CH3)2 + AlCl3 → Al(CH3CH(CH3)O)(CH3)Cl + Al(CH3)Cl2", "note": "Its own record has doubts.", "ωB97M-V": -29.8, "PW6B95-D3(BJ)": -31.0, "PBE0-D3(BJ)": -30.5, "r²SCAN-D4": -28.7}, {"member": "AlH(CH3)2 + AlCl3 → AlH(CH3)Cl + Al(CH3)Cl2", "ωB97M-V": -31.8, "PW6B95-D3(BJ)": -31.8, "PBE0-D3(BJ)": -32.0, "r²SCAN-D4": -30.8}, {"member": "B(CH3)3 + AlCl3 → BCl(CH3)2 + Al(CH3)Cl2", "ωB97M-V": 40.1, "PW6B95-D3(BJ)": 39.2, "PBE0-D3(BJ)": 38.7, "r²SCAN-D4": 41.5}, {"member": "Ga(CH3)3 + AlCl3 → Ga(CH3)2Cl + Al(CH3)Cl2", "ωB97M-V": -13.9, "PW6B95-D3(BJ)": -15.8, "PBE0-D3(BJ)": -16.0, "r²SCAN-D4": -14.2}, {"member": "In(CH3)3 + AlCl3 → In(CH3)2Cl + Al(CH3)Cl2", "note": "Its own record has doubts.", "ωB97M-V": -25.5, "PW6B95-D3(BJ)": -28.4, "PBE0-D3(BJ)": -28.5, "r²SCAN-D4": -28.4}, {"member": "Nb(CH3)3Cl2 + AlCl3 → Nb(CH3)2Cl3 + Al(CH3)Cl2", "ωB97M-V": -11.0, "PW6B95-D3(BJ)": -16.0, "PBE0-D3(BJ)": -15.6, "r²SCAN-D4": -15.2}, {"member": "Pt(CH3)2(CO)2 + AlCl3 → Pt(CH3)Cl(CO)2 + Al(CH3)Cl2", "note": "Its own record has doubts.", "ωB97M-V": 36.5, "PW6B95-D3(BJ)": 34.7, "PBE0-D3(BJ)": 35.4, "r²SCAN-D4": 37.4}, {"member": "Pt(CH3)2(cod) + AlCl3 → Pt(CH3)(cod)Cl + Al(CH3)Cl2 (cod is 1,5-cyclooctadiene, C8H12)", "note": "Its own record has doubts.", "ωB97M-V": 15.5, "PW6B95-D3(BJ)": 12.8, "PBE0-D3(BJ)": 12.8, "r²SCAN-D4": 16.4}, {"member": "Pt(CH3)3Cp + AlCl3 → Pt(CH3)2CpCl + Al(CH3)Cl2 (Cp is cyclopentadienyl, C5H5)", "ωB97M-V": 66.9, "PW6B95-D3(BJ)": 64.3, "PBE0-D3(BJ)": 64.7, "r²SCAN-D4": 67.3}, {"member": "Pt(MeCp)(CH3)3 + AlCl3 → Pt(MeCp)(CH3)2Cl + Al(CH3)Cl2 (MeCp is methylcyclopentadienyl, C6H7)", "note": "Its own record has doubts.", "ωB97M-V": 62.8, "PW6B95-D3(BJ)": 59.9, "PBE0-D3(BJ)": 59.8, "r²SCAN-D4": 62.2}, {"member": "Ru(CH3)Cp(CO)2 + AlCl3 → RuCpCl(CO)2 + Al(CH3)Cl2 (Cp is cyclopentadienyl, C5H5)", "ωB97M-V": 34.3, "PW6B95-D3(BJ)": 36.6, "PBE0-D3(BJ)": 40.1, "r²SCAN-D4": 47.0}, {"member": "Si(CH3)3(N(CH3)2) + AlCl3 → SiCl(CH3)2(N(CH3)2) + Al(CH3)Cl2", "note": "Its own record has doubts.", "ωB97M-V": 14.6, "PW6B95-D3(BJ)": 14.4, "PBE0-D3(BJ)": 14.4, "r²SCAN-D4": 16.8}, {"member": "Si(CH3)4 + AlCl3 → SiCl(CH3)3 + Al(CH3)Cl2", "ωB97M-V": 23.2, "PW6B95-D3(BJ)": 23.3, "PBE0-D3(BJ)": 23.1, "r²SCAN-D4": 25.6}, {"member": "SiCl(CH3)3 + AlCl3 → SiCl2(CH3)2 + Al(CH3)Cl2", "ωB97M-V": 37.5, "PW6B95-D3(BJ)": 37.4, "PBE0-D3(BJ)": 37.4, "r²SCAN-D4": 39.6}, {"member": "SiH(CH3)3 + AlCl3 → SiHCl(CH3)2 + Al(CH3)Cl2", "ωB97M-V": 29.4, "PW6B95-D3(BJ)": 29.6, "PBE0-D3(BJ)": 29.4, "r²SCAN-D4": 32.0}, {"member": "Sn(CH3)4 + AlCl3 → Sn(CH3)3Cl + Al(CH3)Cl2", "note": "Its own record has doubts.", "ωB97M-V": 7.4, "PW6B95-D3(BJ)": 5.3, "PBE0-D3(BJ)": 5.5, "r²SCAN-D4": 6.6}, {"member": "Ta(CH3)3Cl2 + AlCl3 → Ta(CH3)2Cl3 + Al(CH3)Cl2", "ωB97M-V": -15.9, "PW6B95-D3(BJ)": -19.7, "PBE0-D3(BJ)": -18.9, "r²SCAN-D4": -17.9}, {"member": "Ti(CH3)2Cp2 + AlCl3 → Ti(CH3)Cp2Cl + Al(CH3)Cl2 (Cp is cyclopentadienyl, C5H5)", "note": "Its own record has doubts.", "ωB97M-V": -46.0, "PW6B95-D3(BJ)": -52.4, "PBE0-D3(BJ)": -52.6, "r²SCAN-D4": -51.3}, {"member": "Ti(CH3)Cl3 + AlCl3 → TiCl4 + Al(CH3)Cl2", "note": "Its own record has doubts.", "ωB97M-V": -10.4, "PW6B95-D3(BJ)": -19.1, "PBE0-D3(BJ)": -20.2, "r²SCAN-D4": -24.7}, {"member": "W(CH3)6 + AlCl3 → W(CH3)5Cl + Al(CH3)Cl2", "ωB97M-V": -15.8, "PW6B95-D3(BJ)": -20.2, "PBE0-D3(BJ)": -20.0, "r²SCAN-D4": -18.4}, {"member": "Zn(CH3)2 + AlCl3 → Zn(CH3)Cl + Al(CH3)Cl2", "ωB97M-V": -19.8, "PW6B95-D3(BJ)": -21.1, "PBE0-D3(BJ)": -21.3, "r²SCAN-D4": -17.6}], "agreement": {"margin": 4.0, "all methods": {"on_each_member's_sign": {"agree": 22, "disagree": 0}, "on_each_pair's_order": {"agree": 198, "disagree": 5, "too_close_to_tell": 28}}, "PW6B95-D3(BJ) against ωB97M-V": {"on_each_member's_sign": {"agree": 22, "disagree": 0}, "on_each_pair's_order": {"agree": 203, "disagree": 0, "too_close_to_tell": 28}, "mean_difference": -2.11, "mean_absolute_difference_as_percent_of_the_mean_size": 8.5, "mean_absolute_difference_in_changes_between_members_as_percent_of_their_mean_size": 7.4}, "PBE0-D3(BJ) against ωB97M-V": {"on_each_member's_sign": {"agree": 22, "disagree": 0}, "on_each_pair's_order": {"agree": 203, "disagree": 0, "too_close_to_tell": 28}, "mean_difference": -1.95, "mean_absolute_difference_as_percent_of_the_mean_size": 9.0, "mean_absolute_difference_in_changes_between_members_as_percent_of_their_mean_size": 8.3}, "r²SCAN-D4 against ωB97M-V": {"on_each_member's_sign": {"agree": 22, "disagree": 0}, "on_each_pair's_order": {"agree": 198, "disagree": 5, "too_close_to_tell": 28}, "mean_difference": -0.123, "mean_absolute_difference_as_percent_of_the_mean_size": 10.4, "mean_absolute_difference_in_changes_between_members_as_percent_of_their_mean_size": 12.3}}}, {"quantity": "the enthalpy of the fastest path's highest saddle over the free reactants at 298 K, in kJ/mol", "methods_and_checks": ["Single points in def2-TZVPD in PySCF, on ωB97X-D3(BJ) structures (or in a few cases ωB97X-V's) that the learned potential OrbMol-v2 proposed, with harmonic thermal terms. Each is one reaction of free molecules in the gas, which was listed by rule, and the pair may react faster in another way. Against measurements on small molecules, ωB97M-V missed three of our five marks. Its reaction enthalpies are off by 7 kJ/mol on average (8%) in 27 cases with no transition metal, which passed, and by 20 (24%) in 14 with one, which missed. Its 16 rates of abstraction are off threefold on average, which passed. Its 12 other rates are off twentyfold, and their changes between like cases by 106%, which missed. The worst are its only two of transition metals: Ti(NMe2)4 with NH3 is ten million times too slow, for no known reason, and Fe(CO)4 with H2, which changes spin, 20,000 times too fast. Its 20 activation energies are off by 7 kJ/mol (42%), which missed. In that order CCSD(T), which lacks that Ti case, is off by 6%, 16%, elevenfold, eightfold and 21%. Four more cases have no calculated rate. Nearly all the rates are of silanes and germanes, and none is of Mo, W, Ru, Rh or Ir, nor of an exchange between centres, a silylation, an addition to an oxo or a transfer of O."], "members": [{"member": "B(CH3)3 + AlCl3 → BCl(CH3)2 + Al(CH3)Cl2", "ωB97M-V": 19.0, "PW6B95-D3(BJ)": 16.2, "PBE0-D3(BJ)": 12.6, "r²SCAN-D4": 15.4}, {"member": "Pt(CH3)2(CO)2 + AlCl3 → Pt(CH3)Cl(CO)2 + Al(CH3)Cl2", "note": "Its own record has doubts.", "ωB97M-V": 0.7, "PW6B95-D3(BJ)": -0.1, "PBE0-D3(BJ)": 0.7, "r²SCAN-D4": 4.9}, {"member": "Pt(CH3)2(cod) + AlCl3 → Pt(CH3)(cod)Cl + Al(CH3)Cl2 (cod is 1,5-cyclooctadiene, C8H12)", "note": "Its own record has doubts.", "ωB97M-V": -67.0, "PBE0-D3(BJ)": -68.1, "r²SCAN-D4": -59.5}, {"member": "Pt(CH3)3Cp + AlCl3 → Pt(CH3)2CpCl + Al(CH3)Cl2 (Cp is cyclopentadienyl, C5H5)", "ωB97M-V": 33.9, "PW6B95-D3(BJ)": 21.3, "PBE0-D3(BJ)": 24.2, "r²SCAN-D4": 22.3}, {"member": "Pt(MeCp)(CH3)3 + AlCl3 → Pt(MeCp)(CH3)2Cl + Al(CH3)Cl2 (MeCp is methylcyclopentadienyl, C6H7)", "note": "Its own record has doubts.", "ωB97M-V": 48.6, "PBE0-D3(BJ)": 50.3, "r²SCAN-D4": 50.4}, {"member": "Ru(CH3)Cp(CO)2 + AlCl3 → RuCpCl(CO)2 + Al(CH3)Cl2 (Cp is cyclopentadienyl, C5H5)", "ωB97M-V": 24.7, "PW6B95-D3(BJ)": 23.5, "PBE0-D3(BJ)": 36.1, "r²SCAN-D4": 43.6}, {"member": "Si(CH3)3(N(CH3)2) + AlCl3 → SiCl(CH3)2(N(CH3)2) + Al(CH3)Cl2", "note": "Its own record has doubts.", "ωB97M-V": 51.8, "PW6B95-D3(BJ)": 43.5, "PBE0-D3(BJ)": 54.0, "r²SCAN-D4": 53.7}, {"member": "Si(CH3)4 + AlCl3 → SiCl(CH3)3 + Al(CH3)Cl2", "ωB97M-V": 99.7, "PW6B95-D3(BJ)": 92.9, "PBE0-D3(BJ)": 96.2, "r²SCAN-D4": 100.8}, {"member": "SiCl(CH3)3 + AlCl3 → SiCl2(CH3)2 + Al(CH3)Cl2", "ωB97M-V": 124.6, "PW6B95-D3(BJ)": 116.1, "PBE0-D3(BJ)": 118.4, "r²SCAN-D4": 123.1}, {"member": "SiH(CH3)3 + AlCl3 → SiHCl(CH3)2 + Al(CH3)Cl2", "ωB97M-V": 102.5, "PW6B95-D3(BJ)": 96.5, "PBE0-D3(BJ)": 96.3, "r²SCAN-D4": 101.4}, {"member": "Sn(CH3)4 + AlCl3 → Sn(CH3)3Cl + Al(CH3)Cl2", "note": "Its own record has doubts.", "ωB97M-V": 1.5, "PW6B95-D3(BJ)": -9.6, "PBE0-D3(BJ)": -3.3, "r²SCAN-D4": -2.9}, {"member": "Ti(CH3)2Cp2 + AlCl3 → Ti(CH3)Cp2Cl + Al(CH3)Cl2 (Cp is cyclopentadienyl, C5H5)", "note": "Its own record has doubts.", "ωB97M-V": -60.5, "PW6B95-D3(BJ)": -76.1, "PBE0-D3(BJ)": -68.8, "r²SCAN-D4": -62.8}, {"member": "Ti(CH3)Cl3 + AlCl3 → TiCl4 + Al(CH3)Cl2", "note": "Its own record has doubts.", "ωB97M-V": 0.5, "PW6B95-D3(BJ)": -7.9, "PBE0-D3(BJ)": -6.5, "r²SCAN-D4": -2.8}], "agreement": {"margin": 4.0, "all methods": {"on_each_member's_sign": {"agree": 10, "disagree": 0, "too_close_to_tell": 3}, "on_each_pair's_order": {"agree": 71, "disagree": 1, "too_close_to_tell": 6}}, "PBE0-D3(BJ) against ωB97M-V": {"on_each_member's_sign": {"agree": 10, "disagree": 0, "too_close_to_tell": 3}, "on_each_pair's_order": {"agree": 71, "disagree": 1, "too_close_to_tell": 6}, "mean_difference": -2.92, "mean_absolute_difference_as_percent_of_the_mean_size": 10.8, "mean_absolute_difference_in_changes_between_members_as_percent_of_their_mean_size": 9.4}, "r²SCAN-D4 against ωB97M-V": {"on_each_member's_sign": {"agree": 10, "disagree": 0, "too_close_to_tell": 3}, "on_each_pair's_order": {"agree": 71, "disagree": 1, "too_close_to_tell": 6}, "mean_difference": 0.585, "mean_absolute_difference_as_percent_of_the_mean_size": 10.0, "mean_absolute_difference_in_changes_between_members_as_percent_of_their_mean_size": 11.4}, "PW6B95-D3(BJ) against ωB97M-V": {"on_each_member's_sign": {"agree": 8, "disagree": 0, "too_close_to_tell": 3}, "on_each_pair's_order": {"agree": 50, "disagree": 0, "too_close_to_tell": 5}, "mean_difference": -7.46, "mean_absolute_difference_as_percent_of_the_mean_size": 15.8, "mean_absolute_difference_in_changes_between_members_as_percent_of_their_mean_size": 8.7}}}]}